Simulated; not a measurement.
{"formula": "Ac3I2O10", "space_group": "I4/mmm", "property": "band gap", "method": {"name": "HSE06, without phonons or spin–orbit coupling", "program": "dft", "known_error": "We have no test on such magnets, and in our tests on 44 magnetic insulators of 3d metals HSE06 missed the measured gap by 0.7 eV on average."}, "notes": ["The least direct gap is taken within one spin.", "HSE06's band edges were sought on its k-mesh, at points where the ground state's bands lie at or near their edges, and where its own levels pointed to a narrower gap. So a place that symmetry doesn't fix is usually taken from those bands, and is only rough.", "HSE06 with spin–orbit coupling isn't set up here for magnets.", "Spin–orbit coupling, which is left out, may change this gap.", "Coordinates of k are in the reciprocal axes of the conventional cell.", "The remaining notes are on the crystal's structure and ground state.", "Without a U, r²SCAN can turn an insulating oxide or halide with moments into a metal.", "r²SCAN can give a metal moments that are too large, or that the real one lacks, and can choose the wrong order."], "caution": "The crystal's structure or ground state is in some doubt; see the notes after the results.", "values": {"band_gap_eV": 0.4, "gap_type": "between opposite spins", "valence_top_at": "zone-boundary point k = (0.5, 0.5, 0)", "conduction_bottom_at": "zone-boundary point k = (0, 0, 1)", "least_direct_gap_eV": 2.35, "least_direct_gap_at": "near k = (0.25, 0, 1)", "band_gap_with_spin_orbit_eV": null}, "structure": {"cell": {"a": 5.729, "c": 13.961}, "sites": [["Ac", "2a", 0, 0, 0], ["Ac", "4d", 0, 0.5, 0.25], ["I", "4e", 0, 0, 0.3923], ["O", "4e", 0, 0, 0.2584], ["O", "16m", 0.2409, 0.2409, 0.3817]], "relaxed_in": "r²SCAN", "starting_structure": "a guess, made by putting other elements into another crystal's structure, and relaxing or resizing it with learned potentials"}, "ground_state": {"method": "r²SCAN", "program": "dft", "energy_above_hull_meV_per_atom": 0, "band_gap_eV": 0.0, "band_gap_with_spin_orbit_eV": 0.0, "magnetic_order": "ferromagnetic", "kind_of_order_is_decided_in_this_method": false}, "notes_on_the_results": {"notes": ["The valence top is in the majority spin, and the conduction bottom in the other.", "The remaining notes are on the crystal's structure and ground state.", "The crystal's relaxation began in space group C2/m with 15 atoms in the primitive cell, and ended within 0.03 Å of the higher symmetry of space group I4/mmm.", "The magnetic order is undecided, since no order with opposed spins was tried."]}, "run_times": {"this_property": ["HSE06 single point with band energies, 2 runs (15 atoms, 64 k-points, spin-polarised): 54 s (bands at 16 k-points) and 89 s (bands at 3 k-points) on 32 vCPUs."]}}